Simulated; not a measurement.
{"series": "Defects between the sites in bixbyite In2O3, at the charge +1", "what_changes": "the guest", "about": "These values are gathered from the members' own records, and the series may have further members that aren't given here. A pair of members is compared in the methods that have both. The methods disagree on it if two put it in opposite orders, each by more than any stated margin, and it's otherwise too close to tell if one is within that margin. Signs are counted likewise. A percentage is null where the mean size is within the margin. Agreement between methods doesn't show that they're right.", "quantities": [{"quantity": "the relaxation volume with the Fermi level tied to the conduction band's edge, in Å³", "methods_and_checks": ["Plane-wave PAW DFT, from supercells' stresses, with each method on its own lattice. Against measurements, and as a share of their mean size, HSE06 missed the volumes of 12 dopants in Si, Ge, GaAs and diamond by 20% on average, the pressure shifts of 16 levels in Si, Ge, GaAs and InP by 19%, and the traceless dipoles of 6 defects in Si and diamond by 26%, with every clear sign right. Most of those levels' shifts are largely the band's own. No other host was checked, and so no oxide or nitride."], "members": [{"member": "an interstitial F", "note": "The search met a lower arrangement of the same atoms, as another defect or with the host rebuilt, so this one is only metastable. "}, {"member": "an interstitial H", "HSE06": 9.6, "DD-r²SCAN": 9.2, "r²SCAN": 9.2}, {"member": "an interstitial N", "HSE06": 16.6, "DD-r²SCAN": 15.8, "r²SCAN": 15.9}, {"member": "an interstitial O", "HSE06": 15.8, "DD-r²SCAN": 15.0, "r²SCAN": 14.7}]}]}